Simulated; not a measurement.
{"property": "nucleation of a metal on a surface: a small cluster, flat against heaped", "metal": "Ag", "atoms": 6, "substrate": "bare TiN(111), ending in Ti", "series": ["Ag clusters on bare TiN(111), ending in Ti, by the number of atoms", "Clusters of 6 atoms on bare TiN(111), ending in Ti, by the metal", "Clusters of 6 Ag atoms, by the substrate"], "slab": "The slab was cut from the bulk crystal, with 7 atomic layers, of which 4 are Ti. The lowest 3 are held at the bulk's places. A held layer of O covers its back. Its cell has 96 atoms. This slab's lowest state is magnetic in r²SCAN+rVV10, and more weakly so in RPBE, which wasn't checked against a measurement.", "method": "Plane-wave PAW DFT, with a dipole correction, a 3×3 k-mesh and 0.15 eV of Gaussian smearing, from which the energies are extrapolated to none. PBEsol (cutoff 510 eV) chose the structures. r²SCAN+rVV10 (570 eV) and RPBE (510 eV) relaxed those again wherever they give a value, with no wider search. All are on r²SCAN+rVV10's lattice. In the DFT code each final energy had a search for lower electronic states with collinear spins, which doesn't try every magnetic order. There is no spin–orbit, zero-point or thermal term, and no vibrations were calculated. The free atom is in each method's lowest state, which needn't be the real atom's.", "search": "The learned potentials PET-MAD-S v1.6.0 and PET-OMat-S v1.0.0 (with D3) and a third one relaxed 490 random, grown and altered starts, and any that split or came within 4.3 Å of its periodic image was dropped. PBEsol at 450 eV on a 2×2 k-mesh shifted off Γ began to relax 24 of their low structures, and went on with 8, of which 4 had the full settings. A potential also chose some of the relaxations' steps, but every structure here ends on DFT's own forces (at most 0.06 eV/Å, or 0.08 in the other relaxed methods).", "definitions": "A cluster is heaped if an atom sits on top of others, or stands over 1.2 Å above one and clearly further from the slab, so an upright one counts. Any other is called flat, and can be tilted, puckered or even three-dimensional. Either may be a saddle. One under which a bond of the slab has parted counts apart, as reacted. Reactions, alloying and defects weren't searched for. But for their difference, the energies are of the lower of flat and heaped, and a positive binding is a gain.", "known_errors": "This method missed our own marks against measurements. In r²SCAN+rVV10, dimers' binding on metals had a median error of 47% (0.09 eV; always guessing the measured median gives 34%), too strong in 6 of 14, with the right sign in 10 of 11 changes over 0.1 eV. Lone atoms' binding, nearly all on metals, had a median error of 26% (0.53 eV; always guessing the measured median gives 15%), too strong in 21 of 26, with the right sign in 48 of 62 changes over 0.1 eV. Whether the flat cluster of six is the lower gave the observed wetting in 50 of 59 pairs, and wrongly said 'wets' in 9 and 'does not wet' in 0, while guessing that metals alone are wetted gets 50. No nitride, silica or passivated face was among these. A search of twice the effort from another seed, on 25 random pairs of this sort, ended over 0.1 eV lower for 8 of 129 structures and as much higher for 1 (by at most 1.2 eV, or 11% of that one's binding against free atoms). It found 6 forms that the first hadn't, and missed 3. With a denser mesh (and a metal one layer thicker) or a wider sheet, the binding per atom of 12 clusters of four against free atoms moved by at most 0.09 eV (2%). Heaped less flat moved by at most 0.11 eV (10% of its mean size), but for one case whose new search missed the lowest heap, by 2.0 eV.", "doubts": ["Some of these results are doubtful; see the notes after them."], "energies_eV": {"heaped less flat, for the whole cluster (positive if flat is lower)": {"PBEsol": 1.19, "r²SCAN+rVV10": 1.11, "RPBE": 0.89}, "binding per atom, against lone adatoms": {"PBEsol": 0.17, "r²SCAN+rVV10": 0.2, "RPBE": 0.02}, "binding of the last atom, against a lone adatom": {"PBEsol": 0.25, "r²SCAN+rVV10": 0.29, "RPBE": 0.04}, "energy per atom over the bulk metal": {"PBEsol": -0.35, "r²SCAN+rVV10": -0.25, "RPBE": -0.5}, "binding per atom, against free atoms": {"PBEsol": 3.44, "r²SCAN+rVV10": 3.43, "RPBE": 2.52}, "binding against two clusters, of 4 and 2 atoms": {"PBEsol": 0.36, "r²SCAN+rVV10": 0.39, "RPBE": 0.01}, "binding against two clusters, of 3 and 3 atoms": {"PBEsol": 0.32, "r²SCAN+rVV10": 0.31, "RPBE": 0.0}}, "agreement_on_the_sign": {"heaped less flat, for the whole cluster (positive if flat is lower)": "all 3 methods agree", "binding per atom, against lone adatoms": "too close to tell, as a value is within 0.04 eV of zero"}, "structures_in_PBEsol": {"surface_cell_ang": [[10.35, 0.0], [-5.17, 8.96]], "flat": {"shape": "planar", "raised_atoms": 0, "distances_between_neighbours_ang": [2.89, 2.89, 2.89, 2.89, 2.89, 2.89, 2.94, 2.94, 2.95], "each_atom's_nearest_in_the_slab_ang": ["Ti 2.72, Ti 2.72, Ti 2.82", "Ti 2.72, Ti 2.72, Ti 2.82", "Ti 2.76, Ti 2.81, Ti 2.81", "Ti 2.72, Ti 2.72, Ti 2.81", "Ti 2.76, Ti 2.81, Ti 2.81", "Ti 2.76, Ti 2.81, Ti 2.81"], "heights_over_the_clean_slab's_highest_atom_but_H_ang": [2.12, 2.12, 2.19, 2.12, 2.19, 2.19], "largest_move_of_a_slab_atom_but_H_ang": 0.04, "bader_charge_e": -3.24, "atoms'_Hirshfeld_moments_muB": [0.0, 0.0, 0.0, 0.0, 0.0, 0.0], "moment_of_the_cell_muB": 0.7, "work_function_eV": 3.85, "binding_within_the_cluster_lifted_off_and_frozen_eV": 9.06, "binding_of_that_frozen_cluster_to_the_slab_eV": 11.59, "distance_to_its_periodic_image_ang": 5.3, "atoms_from_its_middle_ang": ["Ag 1.66 -2.89 -0.03", "Ag -3.34 0.00 -0.03", "Ag -0.85 1.47 0.03", "Ag 1.67 2.89 -0.03", "Ag -0.85 -1.48 0.03", "Ag 1.70 0.00 0.03"], "nearest_slab_atoms_ang": ["Ti 0.00 -2.99 -2.18", "Ti 2.59 -1.49 -2.18", "Ti -2.59 1.50 -2.17", "Ti 0.00 2.99 -2.17", "Ti -2.59 -1.50 -2.18", "Ti 2.59 1.49 -2.18", "Ti 0.00 0.00 -2.14", "Ti 2.60 4.50 -2.15", "Ti -5.19 0.00 -2.15", "Ti 2.60 -4.50 -2.15"]}, "heaped": {"shape": "three-dimensional", "raised_atoms": 1, "distances_between_neighbours_ang": [2.75, 2.75, 2.77, 2.77, 2.93, 2.93, 2.94, 2.94, 3.02, 3.03], "each_atom's_nearest_in_the_slab_ang": ["Ti 2.66, Ti 2.84, Ti 2.87", "Ti 2.71, Ti 2.83, Ti 2.83", "Ti 2.65, Ti 2.82, Ti 2.82", "Ti 4.27", "Ti 2.71, Ti 2.83, Ti 2.83", "Ti 2.66, Ti 2.84, Ti 2.87"], "heights_over_the_clean_slab's_highest_atom_but_H_ang": [2.16, 2.17, 2.15, 3.95, 2.17, 2.16], "largest_move_of_a_slab_atom_but_H_ang": 0.05, "bader_charge_e": -2.75, "atoms'_Hirshfeld_moments_muB": [0.0, 0.0, 0.0, 0.0, 0.0, 0.0], "moment_of_the_cell_muB": 2.5, "work_function_eV": 4.16, "binding_within_the_cluster_lifted_off_and_frozen_eV": 8.52, "binding_of_that_frozen_cluster_to_the_slab_eV": 10.94, "distance_to_its_periodic_image_ang": 5.0, "atoms_from_its_middle_ang": ["Ag 0.17 -2.63 -0.30", "Ag 1.69 -0.01 -0.29", "Ag 1.69 2.93 -0.31", "Ag -0.33 -0.58 1.49", "Ag -0.85 1.46 -0.29", "Ag -2.36 -1.16 -0.30"], "nearest_slab_atoms_ang": ["Ti 0.93 1.61 -2.49", "Ti 0.94 -1.37 -2.51", "Ti -1.66 0.13 -2.51", "Ti 0.94 4.60 -2.45", "Ti 3.51 3.12 -2.45", "Ti 3.50 0.12 -2.46", "Ti -1.65 3.09 -2.46", "Ti -1.65 -2.87 -2.46", "Ti 0.93 -4.35 -2.46", "Ti -4.23 -1.37 -2.46", "N 1.80 3.12 -3.57", "N 1.81 0.13 -3.59", "N -0.79 1.63 -3.59"]}}, "lone_adatom": {"binding_against_the_free_atom_eV": {"PBEsol": 3.27, "r²SCAN+rVV10": 3.23, "RPBE": 2.5}, "in_PBEsol": {"each_atom's_nearest_in_the_slab_ang": ["Ti 2.72, Ti 2.73, Ti 2.74"], "heights_over_the_clean_slab's_highest_atom_but_H_ang": [2.1], "largest_move_of_a_slab_atom_but_H_ang": 0.02, "bader_charge_e": -0.64, "atoms'_Hirshfeld_moments_muB": [0.1], "moment_of_the_cell_muB": 5.9, "work_function_eV": 4.33}}, "free_atom's_unpaired_electrons": {"PBEsol": 1.0, "r²SCAN+rVV10": 1.0, "RPBE": 1.0}, "bulk_metal_cohesive_energy_eV": {"PBEsol": 3.09, "r²SCAN+rVV10": 3.17, "RPBE": 2.02}, "clean_slab_in_PBEsol": {"work_function_eV": 4.6}, "other_runs": "Those of the lone adatom, the clean slab and the other references are in this pair's record of two atoms, and each smaller cluster's in its own.", "notes_on_the_results": {"doubts": ["With 4 and 6 Ag a learned potential gave a lower structure that came too near its periodic image, such as an endless chain, so a larger cell may hold a lower and longer shape.", "The program questioned the state or energy of the lone adatom in r²SCAN+rVV10 (unconfirmed_state), the lone adatom in RPBE (unconfirmed_state), the flat cluster of 5 in r²SCAN+rVV10 (unconfirmed_state), the flat cluster of 5 in RPBE (unconfirmed_state) and the heaped cluster of 5 in r²SCAN+rVV10 (unconfirmed_state).", "The clean slab is magnetic in PBEsol, r²SCAN+rVV10 and RPBE, which may be an artefact, and the energies there include whatever of that magnetism the metal quenches."]}, "run_times": ["relaxations with a learned potential, and not DFT, 5 runs (102 atoms): 1 to 16 s each on one shared H100.", "search for a cluster's structures on the learned potential PET-MAD-S v1.6.0 (102 atoms): 375 s on 8 vCPUs (Intel Xeon).", "search for a cluster's structures on the learned potential PET-OMat-S v1.0.0 (102 atoms): 344 s on 8 vCPUs (Intel Xeon).", "PBEsol points of a first look at a cluster, in the DFT code, 8 runs (102 atoms): 131 to 495 s each on 16 vCPUs (AMD EPYC, Intel Xeon).", "PBEsol points of a first look at a cluster (first steps chosen on PET-MAD-S v1.6.0, corrected to them), in the DFT code, 8 runs (102 atoms): 145 to 524 s each on 16 vCPUs (AMD EPYC, Intel Xeon).", "PBEsol points of a first look at a cluster (first steps chosen on PET-OMat-S v1.0.0, corrected to them), in the DFT code, 8 runs (102 atoms): 164 to 810 s each on 16 vCPUs (AMD EPYC, Intel Xeon).", "PBEsol points that relax a cluster, in the DFT code, 2 runs (102 atoms): 64 to 82 s each on 16 vCPUs (Intel Xeon, Intel Xeon 6975P-C).", "PBEsol points that relax a cluster (first steps chosen on PET-OMat-S v1.0.0, corrected to them), in the DFT code (102 atoms): 1,936 s on 16 vCPUs (Intel Xeon).", "PBEsol points that relax a cluster, with the search for lower states (first steps chosen on PET-MAD-S v1.6.0, corrected to them), in the DFT code (102 atoms): 555 s on 32 vCPUs (AMD EPYC).", "PBEsol points that relax a cluster, with the search for lower states (first steps chosen on PET-OMat-S v1.0.0, corrected to them), in the DFT code, 3 runs (102 atoms): 391 to 818 s each on 32 vCPUs (AMD EPYC, AMD EPYC 9755, Intel Xeon).", "r²SCAN+rVV10 points that relax a cluster, with the search for lower states (first steps chosen on PET-MAD-S v1.6.0, corrected to them), in the DFT code (102 atoms): 784 s on 32 vCPUs (AMD EPYC).", "RPBE points that relax a cluster, with the search for lower states (first steps chosen on PET-MAD-S v1.6.0, corrected to them), in the DFT code (102 atoms): 1,225 s on 32 vCPUs (AMD EPYC 9755).", "PBEsol single points of a cluster lifted off its slab, with the search for lower states, in the DFT code, 2 runs (6 atoms): 23 to 36 s each on 8 vCPUs (AMD EPYC 9755).", "r²SCAN+rVV10 points that relax a cluster, with the search for lower states (first steps chosen on PET-OMat-S v1.0.0, corrected to them), in the DFT code (102 atoms): 992 s on 32 vCPUs (AMD EPYC).", "RPBE points that relax a cluster, with the search for lower states (first steps chosen on PET-OMat-S v1.0.0, corrected to them), in the DFT code (102 atoms): 1,349 s on 32 vCPUs (AMD EPYC 9755)."]}